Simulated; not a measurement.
{"material": "I4/mcm CoSn₂(101) on P-3m1 AgScSe₂(10-10)", "family": "metals on semiconductors and insulators", "design": {"substrate": "AgScSe2", "film": "CoSn2", "fit": 1}, "method": "One abrupt interface between two stoichiometric slabs in vacuum, at 0 K, with the film strained to the substrate. Indices are on the axes of each space group's standard setting. Each crystal was relaxed beforehand in r²SCAN+rVV10 in VASP. The learned potential PET-MAD ranked its faces and endings, and with D3 chose the arrangement, and but for magnetic metals and some other magnets set the film's thinning and inner displacements and each slab's far face, which DFT holds as they are. r²SCAN+rVV10 in our DFT code (PAW, 480 eV, dipole correction) relaxed up to 6 Å on each side of the interface, and the same atoms of each slab alone, for up to three pairs of endings. The values are those of the pair with the highest work of separation less the cost of its two cuts, which is the potential's less what the bare slabs gain in DFT. Band edges are those of the unstrained bulk crystals in HSE06, plus any spin–orbit shift from r²SCAN in VASP, lined up by the atoms' potentials in each slab's middle, and followed to the interface along any field there.", "check_against_measurements": {"summary": "The barriers were compared with published measurements on 249 pairs, whatever face was measured and with a pair's two barriers related by its measured gap, and were 0.45 eV off for electrons and 0.53 for holes (root mean square), with the largest misses on wide gaps. Their differences between two substrates under one metal beat predicting none, though for electrons only narrowly without the gaps of over 5 eV, but those between two metals on one substrate didn't: they were 0.44 eV off against 0.38, though 70% of those measured at 0.2 eV or more had the right sign. The works were compared with those of 62 pairs, mostly from liquid drops on ceramics or glass and then raised by 28% (the median by which the solid metals' calculated surface energies exceed their liquids' measured surface tensions), and were 0.76 J/m² too high on average, most of all on nitrides, SiC and diamond, and their differences were worse than predicting none (1.04 against 0.54 J/m²). The dipole is unchecked. Where two metals' barriers were calculated to differ by 0.65 eV or more, the measured difference was typically a third of that, so a ranking of metals is the calculation's, and may not hold in real contacts. The 25 electron barriers that were calculated at 0.6 eV or less, with 1.5 eV or more for holes, were 0.5 eV too low on average. About a fifth of the library was added after this comparison: most of its magnets, ordered alloys and semimetals, every crystal of over 24 atoms, and those with Pr, Nd or a noble gas. Eleven electron barriers with those metals, seven of them Cr's, were then 0.77 eV off, or 0.43 without Cr on BN, which was 2.2 eV too low. Three more were stopped unfinished.", "properties": {"electron barrier": {"bar": "missed, with an error in a change of substrate of 0.63 eV, against a bar of 0.40 and 1.31 for predicting no change", "least_change_taken_as_resolved": "0.65 eV"}, "hole barrier": {"bar": "missed, with an error in a change of substrate of 0.80 eV, against a bar of 0.40 and 1.71 for predicting no change", "least_change_taken_as_resolved": "0.8 eV"}}, "failed": {"a barrier's change between two metals on one substrate": "an error of 0.44 eV, against a bar of 0.40 and 0.38 for predicting no change", "work of separation": "an error in a change of 1.04 J/m², against a bar of 0.45 and 0.54 for predicting no change"}}, "known_limit": "Against measurements of liquid metals on crystals with a gap, this method's works of separation did worse than predicting no change. They are those of ideal, clean faces, and can be many times the measured ones, above all on diamond, SiC and nitrides.", "warnings": ["Nothing tests how far the two crystals would react in time, or whether this interface could be grown. Other faces, endings or oxygen contents can give very different values."], "caution": "Some of these results are doubtful; see the notes after them.", "substrate": {"formula": "AgScSe2", "space_group": "P-3m1", "lattice_lengths_A": [3.885, 3.885, 6.591], "face": "(10-10)", "cells_in_the_ending": 1, "outer_planes_before_relaxing": "Se, AgSc at 1.1 Å, Se at 2.2 Å", "on_the_relaxed_bare_face": "each element's outermost atom lies at a depth of 0.0 Å for Se, 1.2 Å for Ag and 1.2 Å for Sc", "hse06_gap_eV": 1.35, "r2scan_rvv10_gap_without_spin_orbit_coupling_eV": 0.91, "spin_orbit_coupling_included": true, "bare_ionisation_energy_eV": 5.8, "bare_electron_affinity_eV": 4.45}, "film": {"formula": "CoSn2", "space_group": "I4/mcm", "lattice_lengths_A": [6.29, 6.29, 5.416], "face": "(101)", "cells_in_the_ending": 1, "outer_planes_before_relaxing": "Sn, Co at 0.3 Å, Sn at 0.7 Å, Sn at 2.1 Å", "on_the_relaxed_bare_face": "each element's outermost atom lies at a depth of 0.0 Å for Sn and 0.5 Å for Co", "note": "The lattice lengths are the unstrained crystal's, and the bare levels the strained film's.", "bare_work_function_eV": 4.44}, "fit": "4 cells of CoSn₂(101) on 4 of AgScSe₂(10-10), with [13-1] along [2-42-3], in 102.4 Å² and 184 atoms; the film is strained by +2.7% and −4.5% in the plane and +0.6% along its normal", "values": {"electron_barrier_eV": 0.42, "hole_barrier_eV": 0.93, "work_of_separation_J_per_m2": 0.74, "shortest_distance_across_A": 2.4, "interface_dipole_eV": -0.43}, "standard_errors": {}, "definitions": {"electron_barrier_eV": "The substrate's conduction edge less the Fermi level.", "hole_barrier_eV": "The Fermi level less the substrate's valence edge.", "work_of_separation_J_per_m2": "The energy to part the interface into two relaxed slabs, with the film still strained.", "shortest_distance_across_A": "The shortest distance between an atom of the substrate and one of the film.", "interface_dipole_eV": "How far joining raises the film's levels against the substrate's, from where a common vacuum level puts them."}, "search": ["the learned potential PET-MAD, with D3's dispersion, relaxed 32 placings, and has a work of separation of 0.82 J/m² for this one", "AgScSe₂ ends, before relaxing and in one cell of its face, in Se, AgSc at 1.1 Å, Se at 2.2 Å", "CoSn₂ ends, before relaxing and in one cell of its face, in Sn, Co at 0.3 Å, Sn at 0.7 Å, Sn at 2.1 Å"], "other_endings": [], "bonding": "shortest distance across 2.40 Å (Co–Se, the film's atom first); contacts within 1.17 times their covalent radii and 0.7 Å of both atoms' shortest: Co–Se 2.0 per nm² at 2.40–2.42 Å, Co–Ag 2.0 per nm² at 2.61–2.65 Å, Sn–Se 2.9 per nm² at 2.73–2.97 Å, Sn–Ag 5.9 per nm² at 2.79–3.14 Å, Sn–Sc 1.0 per nm² at 3.26 Å", "structure": {"cell_A": [[7.77, 6.591, 0.0], [-7.77, 6.591, 0.0], [0.0, 0.0, 50.4]], "symbols": "Se Ag Sc Se Se Ag Sc Se Se Ag Sc Se Se Ag Sc Se Se Ag Sc Se Se Ag Sc Se Se Ag Sc Se Se Ag Sc Se Se Ag Sc Se Se Ag Sc Se Se Ag Sc Se Se Ag Sc Se Se Ag Sc Se Se Ag Sc Se Se Ag Sc Se Se Ag Sc Se Se Ag Sc Se Se Ag Sc Se Se Ag Sc Se Se Ag Sc Se Se Ag Sc Se Se Ag Sc Se Se Ag Sc Se Se Ag Sc Se Se Ag Sc Se Se Ag Sc Se Se Ag Sc Se Se Ag Sc Se Sn Co Sn Sn Co Sn Sn Co Sn Sn Co Sn Sn Co Sn Sn Co Sn Sn Co Sn Sn Co Sn Sn Co Sn Sn Co Sn Sn Co Sn Sn Co Sn Sn Co Sn Sn Co Sn Sn Co Sn Sn Co Sn Sn Co Sn Sn Co Sn Sn Co Sn Sn Co Sn Sn Co Sn Sn Co Sn Sn Co Sn Sn Co Sn", "substrate_atoms": 112, "positions_from_the_learned_potential_A": [[-1.94, 8.19, 7.57], [-3.89, 6.53, 8.81], [-3.89, 9.52, 8.75], [-1.94, 11.28, 9.67], [-3.89, 8.28, 11.05], [-1.94, 6.48, 11.99], [-1.94, 9.88, 12.05], [3.89, 4.83, 13.16], [-1.94, 8.35, 14.28], [-3.89, 6.59, 15.41], [-3.89, 9.89, 15.41], [-1.94, 11.42, 16.53], [-3.89, 8.35, 17.65], [-1.94, 6.59, 18.77], [-1.94, 9.89, 18.77], [-0.0, 11.42, 19.89], [-1.94, 8.35, 21.01], [-3.89, 6.59, 22.13], [-3.89, 9.89, 22.13], [-1.94, 11.42, 23.26], [-3.89, 8.35, 24.38], [-1.81, 6.57, 25.49], [-1.97, 9.91, 25.43], [0.0, 11.49, 26.49], [-1.91, 8.35, 27.73], [-3.97, 6.64, 28.64], [-3.75, 9.99, 28.74], [-1.83, 11.46, 29.82], [-5.83, 8.19, 7.57], [-0.0, 13.12, 8.81], [-0.0, 2.93, 8.75], [1.94, 4.68, 9.67], [-0.0, 1.69, 11.05], [-5.83, 6.48, 11.99], [1.94, 3.29, 12.05], [0.0, 4.83, 13.16], [1.94, 1.76, 14.28], [-7.77, 6.59, 15.41], [0.0, 3.3, 15.41], [1.94, 4.83, 16.53], [0.0, 1.76, 17.65], [-5.83, 6.59, 18.77], [1.94, 3.3, 18.77], [3.89, 4.83, 19.89], [1.94, 1.76, 21.01], [-7.77, 6.59, 22.13], [0.0, 3.3, 22.13], [1.94, 4.83, 23.26], [0.0, 1.76, 24.38], [-5.83, 6.66, 25.46], [1.95, 3.31, 25.5], [3.88, 4.87, 26.61], [1.94, 1.81, 27.79], [-0.02, 0.1, 28.81], [-0.07, 3.32, 28.93], [2.16, 3.97, 30.51], [1.94, 8.19, 7.57], [-0.0, 6.53, 8.81], [-0.0, 9.52, 8.75], [1.94, 11.28, 9.67], [-0.0, 8.28, 11.05], [1.94, 6.48, 11.99], [1.94, 9.88, 12.05], [0.0, 11.42, 13.16], [1.94, 8.35, 14.28], [0.0, 6.59, 15.41], [0.0, 9.89, 15.41], [1.94, 11.42, 16.53], [0.0, 8.35, 17.65], [1.94, 6.59, 18.77], [1.94, 9.89, 18.77], [-3.89, 4.83, 19.89], [1.94, 8.35, 21.01], [0.0, 6.59, 22.13], [0.0, 9.89, 22.13], [1.94, 11.42, 23.26], [0.0, 8.35, 24.38], [1.9, 6.6, 25.57], [1.93, 9.87, 25.45], [-3.88, 4.87, 26.47], [1.92, 8.4, 27.76], [-0.65, 7.28, 29.78], [0.04, 10.04, 28.64], [1.89, 11.54, 29.88], [5.83, 8.19, 7.57], [3.88, 6.53, 8.81], [3.88, 9.52, 8.75], [-1.94, 4.68, 9.67], [3.88, 8.28, 11.05], [5.83, 6.48, 11.99], [-1.94, 3.29, 12.05], [-3.89, 4.83, 13.16], [-1.94, 1.76, 14.28], [3.89, 6.59, 15.41], [-3.89, 3.3, 15.41], [-1.94, 4.83, 16.53], [3.89, 8.35, 17.65], [5.83, 6.59, 18.77], [-1.94, 3.3, 18.77], [-0.0, 4.83, 19.89], [-1.94, 1.76, 21.01], [3.89, 6.59, 22.13], [-3.89, 3.3, 22.13], [-1.94, 4.83, 23.26], [3.89, 8.35, 24.38], [5.75, 6.64, 25.52], [-1.9, 3.3, 25.48], [0.02, 4.8, 26.74], [-2.0, 1.77, 27.89], [4.45, 7.69, 30.31], [-3.97, 3.47, 28.64], [-2.05, 4.99, 29.81], [-4.3, 4.05, 42.83], [-2.21, 2.59, 42.24], [-1.56, 5.28, 42.28], [-4.01, 6.37, 40.79], [-3.67, 9.05, 40.31], [-3.3, 2.98, 40.01], [-1.74, 5.11, 38.71], [-3.28, 7.27, 38.32], [-4.83, 5.09, 38.02], [-3.29, 2.81, 36.62], [-2.9, 5.54, 36.29], [-4.45, 7.7, 35.92], [-4.83, 4.9, 34.59], [-2.48, 3.81, 34.28], [-2.14, 6.47, 33.83], [-4.57, 7.47, 32.36], [-2.02, 1.93, 32.47], [-3.67, 3.78, 31.87], [-2.36, 8.99, 42.83], [-0.27, 7.53, 42.24], [0.38, 10.23, 42.28], [-2.07, 11.32, 40.79], [6.04, 7.4, 40.31], [-1.36, 7.93, 40.01], [0.2, 10.05, 38.71], [6.44, 5.62, 38.32], [-2.89, 10.03, 38.02], [-1.35, 7.71, 36.6], [-0.97, 10.49, 36.28], [5.28, 6.06, 35.97], [-2.9, 9.81, 34.6], [-0.59, 8.73, 34.34], [-0.26, 11.48, 33.78], [5.03, 5.83, 32.43], [-0.08, 7.11, 32.32], [-1.89, 8.87, 31.83], [-0.41, 0.75, 42.83], [-6.1, 5.88, 42.24], [2.33, 1.99, 42.28], [-0.12, 3.08, 40.79], [0.21, 5.75, 40.31], [-7.18, 6.28, 40.01], [-5.63, 8.4, 38.71], [0.61, 3.97, 38.32], [-0.94, 1.8, 38.02], [0.6, 12.65, 36.59], [0.99, 2.22, 36.31], [-0.54, 4.43, 35.93], [-0.91, 1.6, 34.66], [-6.39, 7.03, 34.25], [1.74, 3.2, 33.89], [-0.57, 4.29, 32.46], [-5.9, 5.26, 32.23], [0.13, 0.77, 31.75], [1.53, 5.69, 42.83], [3.62, 4.23, 42.24], [4.27, 6.93, 42.28], [1.82, 8.02, 40.79], [2.15, 10.7, 40.31], [2.53, 4.63, 40.01], [4.09, 6.76, 38.71], [2.55, 8.91, 38.32], [1.0, 6.74, 38.02], [2.53, 4.43, 36.65], [2.92, 7.18, 36.31], [1.37, 9.34, 35.93], [1.06, 6.48, 34.47], [3.37, 5.36, 34.39], [3.7, 8.08, 33.96], [1.28, 9.26, 32.59], [3.7, 3.49, 32.31], [1.94, 6.66, 30.89]], "relaxed_positions_A": [[-1.94, 8.19, 7.57], [-3.89, 6.53, 8.81], [-3.89, 9.52, 8.75], [-1.94, 11.28, 9.67], [-3.89, 8.28, 11.05], [-1.94, 6.48, 11.99], [-1.94, 9.88, 12.05], [3.89, 4.83, 13.16], [-1.94, 8.35, 14.28], [-3.89, 6.59, 15.41], [-3.89, 9.89, 15.41], [-1.94, 11.42, 16.53], [-3.89, 8.35, 17.65], [-1.94, 6.59, 18.77], [-1.94, 9.89, 18.77], [0.0, 11.42, 19.89], [-1.94, 8.35, 21.01], [-3.89, 6.59, 22.13], [-3.89, 9.89, 22.13], [-1.94, 11.42, 23.26], [-3.89, 8.35, 24.38], [-1.8, 6.57, 25.53], [-1.96, 9.91, 25.42], [-0.01, 11.49, 26.49], [-1.92, 8.35, 27.7], [-3.96, 6.66, 28.79], [-3.78, 9.99, 28.69], [-1.87, 11.43, 29.82], [-5.83, 8.19, 7.57], [-0.0, 13.12, 8.81], [-0.0, 2.93, 8.75], [1.94, 4.68, 9.67], [-0.0, 1.69, 11.05], [-5.83, 6.48, 11.99], [1.94, 3.29, 12.05], [0.0, 4.83, 13.16], [1.94, 1.76, 14.28], [-7.77, 6.59, 15.41], [0.0, 3.3, 15.41], [1.94, 4.83, 16.53], [0.0, 1.76, 17.65], [-5.83, 6.59, 18.77], [1.94, 3.3, 18.77], [3.89, 4.83, 19.89], [1.94, 1.76, 21.01], [-7.77, 6.59, 22.13], [0.0, 3.3, 22.13], [1.94, 4.83, 23.26], [0.0, 1.76, 24.38], [-5.83, 6.65, 25.5], [1.94, 3.31, 25.49], [3.87, 4.87, 26.58], [1.97, 1.77, 27.76], [-0.04, 0.15, 28.93], [-0.04, 3.28, 28.91], [2.12, 3.93, 30.47], [1.94, 8.19, 7.57], [-0.0, 6.53, 8.81], [-0.0, 9.52, 8.75], [1.94, 11.28, 9.67], [-0.0, 8.28, 11.05], [1.94, 6.48, 11.99], [1.94, 9.88, 12.05], [0.0, 11.42, 13.16], [1.94, 8.35, 14.28], [0.0, 6.59, 15.41], [0.0, 9.89, 15.41], [1.94, 11.42, 16.53], [0.0, 8.35, 17.65], [1.94, 6.59, 18.77], [1.94, 9.89, 18.77], [-3.89, 4.83, 19.89], [1.94, 8.35, 21.01], [0.0, 6.59, 22.13], [0.0, 9.89, 22.13], [1.94, 11.42, 23.26], [0.0, 8.35, 24.38], [1.88, 6.62, 25.65], [1.94, 9.88, 25.46], [-3.87, 4.89, 26.48], [1.93, 8.41, 27.76], [-0.66, 7.29, 29.78], [0.03, 10.03, 28.65], [1.88, 11.51, 29.86], [5.83, 8.19, 7.57], [3.88, 6.53, 8.81], [3.88, 9.52, 8.75], [-1.94, 4.68, 9.67], [3.88, 8.28, 11.05], [5.83, 6.48, 11.99], [-1.94, 3.29, 12.05], [-3.89, 4.83, 13.16], [-1.94, 1.76, 14.28], [3.89, 6.59, 15.41], [-3.89, 3.3, 15.41], [-1.94, 4.83, 16.53], [3.89, 8.35, 17.65], [5.83, 6.59, 18.77], [-1.94, 3.3, 18.77], [0.0, 4.83, 19.89], [-1.94, 1.76, 21.01], [3.89, 6.59, 22.13], [-3.89, 3.3, 22.13], [-1.94, 4.83, 23.26], [3.89, 8.35, 24.38], [5.76, 6.65, 25.59], [-1.91, 3.3, 25.48], [0.03, 4.78, 26.71], [-2.01, 1.77, 27.85], [4.44, 7.69, 30.3], [-3.95, 3.47, 28.66], [-2.0, 4.96, 29.81], [-4.31, 4.04, 42.87], [-2.23, 2.58, 42.28], [-1.57, 5.28, 42.32], [-4.02, 6.37, 40.83], [-3.69, 9.05, 40.35], [-3.31, 2.98, 40.05], [-1.76, 5.1, 38.75], [-3.29, 7.26, 38.36], [-4.84, 5.09, 38.06], [-3.3, 2.82, 36.65], [-2.91, 5.55, 36.32], [-4.47, 7.71, 35.94], [-4.83, 4.92, 34.6], [-2.49, 3.84, 34.3], [-2.12, 6.48, 33.84], [-4.58, 7.49, 32.38], [-2.05, 1.9, 32.48], [-3.71, 3.77, 31.9], [-2.37, 8.99, 42.87], [-0.28, 7.53, 42.28], [0.37, 10.22, 42.32], [-2.08, 11.31, 40.83], [6.02, 7.4, 40.35], [-1.37, 7.92, 40.05], [0.19, 10.05, 38.75], [6.42, 5.62, 38.36], [-2.9, 10.03, 38.06], [-1.36, 7.72, 36.62], [-0.97, 10.49, 36.31], [5.26, 6.06, 35.99], [-2.91, 9.84, 34.61], [-0.6, 8.75, 34.35], [-0.26, 11.5, 33.78], [5.01, 5.85, 32.46], [-0.07, 7.12, 32.32], [-1.87, 8.87, 31.86], [-0.43, 0.75, 42.87], [-6.11, 5.88, 42.28], [2.31, 1.98, 42.32], [-0.14, 3.08, 40.83], [0.2, 5.75, 40.35], [-7.2, 6.27, 40.05], [-5.64, 8.4, 38.75], [0.59, 3.97, 38.36], [-0.96, 1.79, 38.06], [0.58, 12.67, 36.61], [0.98, 2.24, 36.33], [-0.56, 4.45, 35.95], [-0.91, 1.63, 34.66], [-6.4, 7.04, 34.27], [1.77, 3.22, 33.88], [-0.6, 4.28, 32.46], [-5.91, 5.3, 32.23], [0.12, 0.78, 31.75], [1.51, 5.69, 42.87], [3.6, 4.23, 42.28], [4.25, 6.93, 42.32], [1.8, 8.02, 40.83], [2.14, 10.69, 40.35], [2.51, 4.63, 40.05], [4.07, 6.75, 38.75], [2.54, 8.91, 38.36], [0.98, 6.73, 38.06], [2.51, 4.44, 36.66], [2.9, 7.18, 36.34], [1.36, 9.35, 35.94], [1.06, 6.51, 34.49], [3.36, 5.36, 34.41], [3.71, 8.1, 34.01], [1.27, 9.27, 32.59], [3.7, 3.5, 32.25], [1.95, 6.62, 30.93]], "largest_force_eV_per_A": 0.031}, "notes_on_the_results": {"warnings": ["The joined cell has rearranged, moving an atom of Ag in AgScSe₂ by 1.9 Å and an atom of Sn in CoSn₂ by 1.2 Å, and another search could end elsewhere.", "The crystals have begun to react or mix, and the values include that. These atoms have lost at least half of their shortest bonds to their own crystal, and are bonded to the other: 1 Se of AgScSe₂ (from Ag to Co) and 1 Sn of CoSn₂ (from Co to Se)."]}, "run_times": ["structure search with the learned potential PET-MAD and D3 (184 atoms): 324 s on 16 vCPUs (AMD EPYC).", "r²SCAN+rVV10 potentials and edges of a bulk crystal in our DFT code (4 atoms): 3 s on 16 vCPUs (AMD EPYC).", "HSE06 band edges of a bulk crystal in our DFT code (4 atoms): 14 s on 16 vCPUs (AMD EPYC).", "r²SCAN+rVV10 relaxation of a slab in our DFT code, 3 runs (72 to 184 atoms): 164 to 788 s each on 16 vCPUs (AMD EPYC, Intel Xeon).", "r²SCAN+rVV10 single point of a slab in our DFT code (184 atoms): 594 s on 60 vCPUs (AMD EPYC).", "r²SCAN+rVV10 single point of a slab in our DFT code, 2 runs (72 to 112 atoms): 135 to 260 s each on 16 vCPUs (AMD EPYC, Intel Xeon)."]}